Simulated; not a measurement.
{"property": "nucleation of a metal on a surface: a small cluster, flat against heaped", "metal": "In", "atoms": 5, "substrate": "α-cristobalite SiO₂(101) with 4.9 F per nm²", "series": ["In clusters on α-cristobalite SiO₂(101) with 4.9 F per nm², by the number of atoms", "Clusters of 5 atoms on α-cristobalite SiO₂(101) with 4.9 F per nm², by the metal", "Clusters of 5 In atoms, by the substrate"], "slab": "The slab was cut from the bulk crystal, with two sheets of tetrahedra. Its lowest layers are held at the bulk's places, and their cut bonds are capped with H. Its top was annealed with the learned potential PET-MAD-S 1.6, and r²SCAN+rVV10 then chose among several forms. Its cell has 104 atoms.", "method": "Plane-wave PAW DFT, with a dipole correction, a 2×2 k-mesh and 0.03 eV of Gaussian smearing, from which the energies are extrapolated to none. r²SCAN+rVV10 (cutoff 570 eV) chose the structures. PBEsol (510 eV) and rev-vdW-DF2 (510 eV) relaxed those again wherever they give a value, with no wider search. All are on r²SCAN+rVV10's lattice. In the DFT code each final energy had a search for lower electronic states with collinear spins, which doesn't try every magnetic order. There is no spin–orbit, zero-point or thermal term, and no vibrations were calculated. The free atom is in each method's lowest state, which needn't be the real atom's.", "search": "The learned potentials PET-MAD-S v1.6.0 and PET-OMat-S v1.0.0 (with D3) and a third one relaxed 470 random, grown and altered starts, and any that split or came within 4.3 Å of its periodic image was dropped. r²SCAN+rVV10 at 450 eV on a 1×1 k-mesh shifted off Γ began to relax 21 of their low structures, and went on with 8, of which 4 had the full settings. A potential also chose some of the relaxations' steps, but every structure here ends on DFT's own forces (at most 0.06 eV/Å, or 0.08 in the other relaxed methods).", "definitions": "A cluster is heaped if an atom sits on top of others, or stands over 1.2 Å above one and clearly further from the slab, so an upright one counts. Any other is called flat, and can be tilted, puckered or even three-dimensional. Either may be a saddle. One under which a bond of the slab has parted counts apart, as reacted. Reactions, alloying and defects weren't searched for. But for their difference, the energies are of the lower of flat and heaped, and a positive binding is a gain.", "known_errors": "This method missed our own marks against measurements. In r²SCAN+rVV10, dimers' binding on metals had a median error of 47% (0.09 eV; always guessing the measured median gives 34%), too strong in 6 of 14, with the right sign in 10 of 11 changes over 0.1 eV. Lone atoms' binding, nearly all on metals, had a median error of 26% (0.53 eV; always guessing the measured median gives 15%), too strong in 21 of 26, with the right sign in 48 of 62 changes over 0.1 eV. Whether the flat cluster of six is the lower gave the observed wetting in 50 of 59 pairs, and wrongly said 'wets' in 9 and 'does not wet' in 0, while guessing that metals alone are wetted gets 50. No nitride, silica or passivated face was among these. A search of twice the effort from another seed, on 25 random pairs of this sort, ended over 0.1 eV lower for 8 of 129 structures and as much higher for 1 (by at most 1.2 eV, or 11% of that one's binding against free atoms). It found 6 forms that the first hadn't, and missed 3. With a denser mesh (and a metal one layer thicker) or a wider sheet, the binding per atom of 12 clusters of four against free atoms moved by at most 0.09 eV (2%). Heaped less flat moved by at most 0.11 eV (10% of its mean size), but for one case whose new search missed the lowest heap, by 2.0 eV.", "doubts": ["Some of these results are doubtful; see the notes after them."], "energies_eV": {"heaped less flat, for the whole cluster (positive if flat is lower)": {"r²SCAN+rVV10": -0.02, "PBEsol": -0.02, "rev-vdW-DF2": 0.02}, "binding per atom, against lone adatoms": {"r²SCAN+rVV10": 1.22, "PBEsol": 1.39, "rev-vdW-DF2": 1.15}, "binding of the last atom, against a lone adatom": {"r²SCAN+rVV10": 1.68, "PBEsol": 1.89, "rev-vdW-DF2": 1.54}, "binding per atom, against free atoms": {"r²SCAN+rVV10": 1.51, "PBEsol": 1.55, "rev-vdW-DF2": 1.42}, "binding against two clusters, of 3 and 2 atoms": {"r²SCAN+rVV10": 2.23, "PBEsol": 2.65, "rev-vdW-DF2": 2.19}}, "agreement_on_the_sign": {"heaped less flat, for the whole cluster (positive if flat is lower)": "too close to tell, as a value is within 0.05 eV of zero", "binding per atom, against lone adatoms": "all 3 methods agree"}, "structures_in_r²SCAN+rVV10": {"surface_cell_ang": [[12.86, 0.0], [-2.05, 12.69]], "flat": {"shape": "planar", "raised_atoms": 0, "distances_between_neighbours_ang": [2.8, 2.83, 2.83, 2.87, 3.05, 3.13, 3.84], "each_atom's_nearest_in_the_slab_ang": ["O 3.65", "F 3.32", "F 3.72", "F 3.43", "F 3.39"], "heights_over_the_clean_slab's_highest_atom_but_H_ang": [2.0, 2.27, 2.18, 2.65, 2.48], "largest_move_of_a_slab_atom_but_H_ang": 0.15, "bader_charge_e": 0.2, "atoms'_Hirshfeld_moments_muB": [0.3, 0.1, 0.1, 0.2, 0.3], "moment_of_the_cell_muB": 1.0, "highest_filled_and_lowest_empty_level_on_the_mesh_from_the_vacuum_eV": [-4.25, -3.68], "binding_within_the_cluster_lifted_off_and_frozen_eV": 6.97, "binding_of_that_frozen_cluster_to_the_slab_eV": 0.56, "distance_to_its_periodic_image_ang": 8.7, "atoms_from_its_middle_ang": ["In -1.33 0.41 -0.31", "In -2.15 -2.52 -0.05", "In 0.79 -1.42 -0.14", "In 2.43 0.83 0.33", "In 0.26 2.70 0.17"], "nearest_slab_atoms_ang": ["F -0.40 -4.20 -2.32", "F -4.14 -1.01 -2.31", "F 1.46 1.70 -2.84", "O -2.64 0.53 -3.72", "F 1.26 5.32 -2.32", "O 1.10 -2.65 -3.72"]}, "heaped": {"shape": "three-dimensional", "raised_atoms": 1, "distances_between_neighbours_ang": [2.81, 2.92, 2.92, 2.93, 2.93, 3.33, 3.43, 3.89], "each_atom's_nearest_in_the_slab_ang": ["O 3.48", "F 3.02", "F 4.99", "F 3.67", "O 3.57"], "heights_over_the_clean_slab's_highest_atom_but_H_ang": [1.72, 2.35, 3.93, 3.52, 1.5], "largest_move_of_a_slab_atom_but_H_ang": 0.08, "bader_charge_e": 0.15, "atoms'_Hirshfeld_moments_muB": [0.1, 0.1, 0.3, 0.1, 0.4], "moment_of_the_cell_muB": 1.0, "highest_filled_and_lowest_empty_level_on_the_mesh_from_the_vacuum_eV": [-4.37, -3.56], "binding_within_the_cluster_lifted_off_and_frozen_eV": 7.02, "binding_of_that_frozen_cluster_to_the_slab_eV": 0.53, "distance_to_its_periodic_image_ang": 8.7, "atoms_from_its_middle_ang": ["In -0.02 1.91 -0.88", "In -2.37 0.29 -0.26", "In 1.18 0.41 1.32", "In -0.69 -1.80 0.92", "In 1.90 -0.81 -1.10"], "nearest_slab_atoms_ang": ["F -1.34 -1.22 -2.65", "O 0.17 0.37 -4.00"]}}, "lone_adatom": {"binding_against_the_free_atom_eV": {"r²SCAN+rVV10": 0.29, "PBEsol": 0.17, "rev-vdW-DF2": 0.27}, "in_r²SCAN+rVV10": {"each_atom's_nearest_in_the_slab_ang": ["O 3.19, F 3.39, F 3.42"], "heights_over_the_clean_slab's_highest_atom_but_H_ang": [1.31], "largest_move_of_a_slab_atom_but_H_ang": 0.06, "bader_charge_e": 0.1, "atoms'_Hirshfeld_moments_muB": [0.8], "moment_of_the_cell_muB": 1.0, "highest_filled_and_lowest_empty_level_on_the_mesh_from_the_vacuum_eV": [-3.29, -2.6]}}, "free_atom's_unpaired_electrons": {"r²SCAN+rVV10": 1.0, "PBEsol": 1.0, "rev-vdW-DF2": 1.0, "HSE06+D3(BJ)": 1.0}, "clean_slab_in_r²SCAN+rVV10": {"band_edges_from_the_vacuum_on_a_2x2_mesh_through_Gamma_eV": [-9.39, -2.32]}, "other_runs": "Those of the lone adatom, the clean slab and the other references are in this pair's record of two atoms, and each smaller cluster's in its own.", "notes_on_the_results": {"doubts": ["With 3 In a reacted structure lies lower in r²SCAN+rVV10, so the intact ones that the energies use are only metastable."]}, "run_times": ["relaxations with a learned potential, and not DFT, 5 runs (109 atoms): 2 to 15 s each on one shared H100.", "search for a cluster's structures on the learned potential PET-MAD-S v1.6.0 (109 atoms): 667 s on 8 vCPUs (AMD EPYC).", "search for a cluster's structures on the learned potential PET-OMat-S v1.0.0 (109 atoms): 643 s on 8 vCPUs (AMD EPYC).", "r²SCAN+rVV10 points of a first look at a cluster, in the DFT code, 7 runs (109 atoms): 90 to 400 s each on 8 vCPUs (AMD EPYC, AMD EPYC 9755, Intel Xeon).", "r²SCAN+rVV10 points of a first look at a cluster (first steps chosen on PET-MAD-S v1.6.0, corrected to them), in the DFT code, 7 runs (109 atoms): 166 to 447 s each on 8 vCPUs (AMD EPYC, AMD EPYC 9755, Intel Xeon).", "r²SCAN+rVV10 points of a first look at a cluster (first steps chosen on PET-OMat-S v1.0.0, corrected to them), in the DFT code, 7 runs (109 atoms): 295 to 1,236 s each on 8 vCPUs (AMD EPYC, AMD EPYC 9755, Intel Xeon).", "r²SCAN+rVV10 points that relax a cluster, in the DFT code, 5 runs (109 atoms): 157 to 419 s each on 8 vCPUs (AMD EPYC, Intel Xeon).", "r²SCAN+rVV10 points that relax a cluster (first steps chosen on PET-MAD-S v1.6.0, corrected to them), in the DFT code, 3 runs (109 atoms): 132 to 1,200 s each on 8 vCPUs (AMD EPYC, AMD EPYC 9755).", "r²SCAN+rVV10 points that relax a cluster, with the search for lower states, in the DFT code, 4 runs (109 atoms): 253 to 734 s each on 16 vCPUs (AMD EPYC, Intel Xeon 6975P-C).", "PBEsol points that relax a cluster, with the search for lower states, in the DFT code, 2 runs (109 atoms): 396 to 431 s each on 16 vCPUs (AMD EPYC 9755, Intel Xeon).", "rev-vdW-DF2 points that relax a cluster, with the search for lower states, in the DFT code, 2 runs (109 atoms): 220 to 265 s each on 16 vCPUs (AMD EPYC).", "r²SCAN+rVV10 single points of a cluster lifted off its slab, with the search for lower states, in the DFT code, 2 runs (5 atoms): 74 to 183 s each on 8 vCPUs (AMD EPYC)."]}